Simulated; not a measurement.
{"material": "Fm-3m Ag(111) on P6₃mc CdSe(0001)A", "family": "metals on semiconductors and insulators", "design": {"substrate": "CdSe", "film": "Ag", "fit": 1}, "method": "One abrupt interface between two stoichiometric slabs in vacuum, at 0 K, with the film strained to the substrate. Indices are on the axes of each space group's standard setting. Each crystal was relaxed beforehand in r²SCAN+rVV10 in VASP. The learned potential PET-MAD ranked its faces and endings, and with D3 chose the arrangement, and but for magnetic metals and some other magnets set the film's thinning and inner displacements and each slab's far face, which DFT holds as they are. r²SCAN+rVV10 in our DFT code (PAW, 480 eV, dipole correction) relaxed up to 6 Å on each side of the interface, and the same atoms of each slab alone, for up to three pairs of endings. The values are those of the pair with the highest work of separation less the cost of its two cuts, which is the potential's less what the bare slabs gain in DFT. Band edges are those of the unstrained bulk crystals in HSE06, plus any spin–orbit shift from r²SCAN in VASP, lined up by the atoms' potentials in each slab's middle, and followed to the interface along any field there.", "check_against_measurements": {"summary": "The barriers were compared with published measurements on 249 pairs, whatever face was measured and with a pair's two barriers related by its measured gap, and were 0.45 eV off for electrons and 0.53 for holes (root mean square), with the largest misses on wide gaps. Their differences between two substrates under one metal beat predicting none, though for electrons only narrowly without the gaps of over 5 eV, but those between two metals on one substrate didn't: they were 0.44 eV off against 0.38, though 70% of those measured at 0.2 eV or more had the right sign. The works were compared with those of 62 pairs, mostly from liquid drops on ceramics or glass and then raised by 28% (the median by which the solid metals' calculated surface energies exceed their liquids' measured surface tensions), and were 0.76 J/m² too high on average, most of all on nitrides, SiC and diamond, and their differences were worse than predicting none (1.04 against 0.54 J/m²). The dipole is unchecked. Where two metals' barriers were calculated to differ by 0.65 eV or more, the measured difference was typically a third of that, so a ranking of metals is the calculation's, and may not hold in real contacts. The 25 electron barriers that were calculated at 0.6 eV or less, with 1.5 eV or more for holes, were 0.5 eV too low on average. About a fifth of the library was added after this comparison: most of its magnets, ordered alloys and semimetals, every crystal of over 24 atoms, and those with Pr, Nd or a noble gas. Eleven electron barriers with those metals, seven of them Cr's, were then 0.77 eV off, or 0.43 without Cr on BN, which was 2.2 eV too low. Three more were stopped unfinished.", "properties": {"electron barrier": {"bar": "missed, with an error in a change of substrate of 0.63 eV, against a bar of 0.40 and 1.31 for predicting no change", "least_change_taken_as_resolved": "0.65 eV"}, "hole barrier": {"bar": "missed, with an error in a change of substrate of 0.80 eV, against a bar of 0.40 and 1.71 for predicting no change", "least_change_taken_as_resolved": "0.8 eV"}}, "failed": {"a barrier's change between two metals on one substrate": "an error of 0.44 eV, against a bar of 0.40 and 0.38 for predicting no change", "work of separation": "an error in a change of 1.04 J/m², against a bar of 0.45 and 0.54 for predicting no change"}}, "warnings": ["Nothing tests how far the two crystals would react in time, or whether this interface could be grown. Other faces, endings or oxygen contents can give very different values."], "caution": "Some of these results are doubtful; see the notes after them.", "substrate": {"formula": "CdSe", "space_group": "P6_3mc", "lattice_lengths_A": [4.328, 4.328, 7.049], "face": "(0001)A", "cells_in_the_ending": 4, "outer_planes_before_relaxing": "Cd₃, Se₄ at 0.9 Å", "on_the_relaxed_bare_face": "each element's outermost atom lies at a depth of 0.0 Å for Se and 0.0 Å for Cd", "hse06_gap_eV": 1.46, "r2scan_rvv10_gap_without_spin_orbit_coupling_eV": 1.08, "spin_orbit_coupling_included": true, "bare_ionisation_energy_eV": 5.75, "bare_electron_affinity_eV": 4.29}, "film": {"formula": "Ag", "space_group": "Fm-3m", "lattice_lengths_A": [4.083, 4.083, 4.083], "face": "(111)", "cells_in_the_ending": 1, "outer_planes_before_relaxing": "Ag, Ag at 2.4 Å", "note": "The lattice lengths are the unstrained crystal's, and the bare levels the strained film's.", "bare_work_function_eV": 4.47}, "fit": "9 cells of Ag(111) on 4 of CdSe(0001)A, with [01-1] along [11-20], in 64.9 Å² and 101 atoms; the film is strained by +0.0% and +0.0% in the plane and +0.2% along its normal", "values": {"electron_barrier_eV": 0.13, "hole_barrier_eV": 1.33, "work_of_separation_J_per_m2": 0.84, "shortest_distance_across_A": 2.86, "interface_dipole_eV": 0.05}, "standard_errors": {"electron_barrier_eV": 0.2, "hole_barrier_eV": 0.2, "interface_dipole_eV": 0.2}, "definitions": {"electron_barrier_eV": "The substrate's conduction edge less the Fermi level.", "hole_barrier_eV": "The Fermi level less the substrate's valence edge.", "work_of_separation_J_per_m2": "The energy to part the interface into two relaxed slabs, with the film still strained.", "shortest_distance_across_A": "The shortest distance between an atom of the substrate and one of the film.", "interface_dipole_eV": "How far joining raises the film's levels against the substrate's, from where a common vacuum level puts them.", "standard_errors": "Rough allowances for tied endings, a field in a slab, charge in r²SCAN's bands or a semimetal's gap on the k-mesh. They aren't statistical, and leave out the method's own error."}, "search": ["the learned potential PET-MAD, with D3's dispersion, relaxed 32 placings of 2 pairs of endings, and has a work of separation of 0.89 J/m² for this one", "CdSe(0001)A is made neutral by a partly filled outer plane, and ends, before relaxing and in 4 cells of its face, in Cd₃, Se₄ at 0.9 Å"], "other_endings": ["in the same DFT with CdSe ending in Se, Cd₄ at 2.7 Å, which ranks 0.20 J/m² behind: electron barrier 0.30 eV, hole barrier 1.15 eV, dipole −0.59 eV and work of separation 0.92 J/m², with a bare ionisation energy of 6.21 eV for CdSe and Ag–Se nearest across (its joined cell's furthest atom, of Se, moved 2.65 Å; less sure, for charge in r²SCAN's own bands, a rearranged joined cell and a rearranged bare slab)"], "bonding": "shortest distance across 2.86 Å (Ag–Cd, the film's atom first); contacts within 1.17 times their covalent radii and 0.7 Å of both atoms' shortest: Ag–Cd 10.8 per nm² at 2.86–3.33 Å, Ag–Se 1.5 per nm² at 2.93 Å", "structure": {"cell_A": [[8.657, 0.0, 0.0], [-4.328, 7.497, 0.0], [0.0, 0.0, 48.0]], "symbols": "Cd Se Se Se Se Cd Cd Cd Cd Se Se Se Se Cd Cd Cd Cd Se Se Se Se Cd Cd Cd Cd Se Se Se Se Cd Cd Cd Cd Se Se Se Se Cd Cd Cd Cd Se Se Se Se Cd Cd Cd Cd Se Se Se Se Cd Cd Cd Ag Ag Ag Ag Ag Ag Ag Ag Ag Ag Ag Ag Ag Ag Ag Ag Ag Ag Ag Ag Ag Ag Ag Ag Ag Ag Ag Ag Ag Ag Ag Ag Ag Ag Ag Ag Ag Ag Ag Ag Ag Ag Ag Ag Ag", "substrate_atoms": 56, "positions_from_the_learned_potential_A": [[6.49, 3.73, 6.81], [6.5, 1.34, 7.84], [4.42, 4.94, 7.84], [2.17, 1.25, 7.6], [-0.09, 4.95, 7.82], [2.17, 6.24, 8.5], [4.15, 2.38, 8.81], [-2.16, 6.46, 8.81], [0.19, 2.4, 8.81], [2.16, 6.25, 11.22], [4.32, 2.49, 11.43], [-2.16, 6.26, 11.43], [0.01, 2.49, 11.43], [6.49, 1.25, 12.23], [4.33, 5.0, 12.23], [2.16, 1.25, 12.23], [0.0, 5.0, 12.23], [6.49, 1.25, 14.89], [4.33, 5.0, 14.89], [2.16, 1.25, 14.89], [0.0, 5.0, 14.89], [2.16, 6.25, 15.76], [4.33, 2.5, 15.76], [-2.16, 6.25, 15.76], [0.0, 2.5, 15.76], [2.16, 6.25, 18.41], [4.33, 2.5, 18.41], [-2.16, 6.25, 18.41], [0.0, 2.5, 18.41], [6.49, 1.25, 19.28], [4.33, 5.0, 19.28], [2.16, 1.25, 19.28], [0.0, 5.0, 19.28], [6.49, 1.25, 21.93], [4.33, 5.0, 21.93], [2.16, 1.25, 21.93], [0.0, 5.0, 21.93], [2.16, 6.25, 22.81], [4.33, 2.5, 22.81], [-2.16, 6.25, 22.81], [0.0, 2.5, 22.81], [2.16, 6.24, 25.44], [4.37, 2.52, 25.49], [-2.17, 6.19, 25.49], [-0.05, 2.51, 25.49], [6.48, 1.19, 26.39], [4.28, 5.01, 26.37], [2.16, 1.24, 26.11], [0.04, 5.01, 26.37], [6.48, 0.97, 29.07], [4.06, 5.14, 29.05], [2.15, 1.23, 28.79], [0.25, 5.14, 29.05], [4.41, 2.56, 29.31], [-2.17, 6.08, 29.33], [-0.12, 2.56, 29.32], [5.06, 4.61, 41.19], [3.62, 3.78, 38.83], [5.06, 2.95, 36.48], [5.06, 4.61, 34.16], [3.61, 3.78, 31.81], [-2.16, 7.11, 41.19], [-3.6, 6.28, 38.83], [-2.16, 5.45, 36.48], [-2.16, 7.12, 34.12], [-3.61, 6.28, 31.82], [3.62, 2.11, 41.19], [2.17, 1.28, 38.83], [3.61, 0.45, 36.48], [3.6, 2.11, 34.11], [2.18, 1.28, 31.68], [-0.71, 4.61, 41.19], [-2.15, 3.78, 38.83], [-0.71, 2.95, 36.48], [-0.72, 4.61, 34.16], [-2.16, 3.78, 31.8], [0.73, 7.11, 41.19], [-0.71, 6.28, 38.83], [0.73, 5.45, 36.48], [0.74, 7.1, 34.12], [-0.7, 6.27, 31.81], [6.5, 2.11, 41.19], [5.06, 1.28, 38.83], [6.5, 0.45, 36.48], [6.5, 2.12, 34.16], [5.06, 1.27, 31.82], [2.17, 4.61, 41.19], [0.73, 3.78, 38.83], [2.17, 2.95, 36.48], [2.17, 4.62, 34.12], [0.74, 3.78, 31.82], [3.62, 7.11, 41.19], [2.17, 6.28, 38.83], [3.61, 5.45, 36.48], [3.6, 7.11, 34.12], [2.17, 6.28, 31.69], [0.73, 2.11, 41.19], [-0.71, 1.28, 38.83], [0.73, 0.45, 36.48], [0.74, 2.11, 34.12], [-0.71, 1.27, 31.83]], "relaxed_positions_A": [[6.49, 3.73, 6.81], [6.5, 1.34, 7.84], [4.42, 4.94, 7.84], [2.17, 1.25, 7.6], [-0.09, 4.95, 7.82], [2.17, 6.24, 8.5], [4.15, 2.38, 8.81], [-2.16, 6.46, 8.81], [0.19, 2.4, 8.81], [2.16, 6.25, 11.22], [4.32, 2.49, 11.43], [-2.16, 6.26, 11.43], [0.01, 2.49, 11.43], [6.49, 1.25, 12.23], [4.33, 5.0, 12.23], [2.16, 1.25, 12.23], [0.0, 5.0, 12.23], [6.49, 1.25, 14.89], [4.33, 5.0, 14.89], [2.16, 1.25, 14.89], [0.0, 5.0, 14.89], [2.16, 6.25, 15.76], [4.33, 2.5, 15.76], [-2.16, 6.25, 15.76], [0.0, 2.5, 15.76], [2.16, 6.25, 18.41], [4.33, 2.5, 18.41], [-2.16, 6.25, 18.41], [0.0, 2.5, 18.41], [6.49, 1.25, 19.28], [4.33, 5.0, 19.28], [2.16, 1.25, 19.28], [0.0, 5.0, 19.28], [6.49, 1.25, 21.93], [4.33, 5.0, 21.93], [2.16, 1.25, 21.93], [0.0, 5.0, 21.93], [2.16, 6.25, 22.81], [4.33, 2.5, 22.81], [-2.16, 6.25, 22.81], [0.0, 2.5, 22.81], [2.15, 6.25, 25.42], [4.35, 2.52, 25.46], [-2.18, 6.21, 25.46], [-0.05, 2.52, 25.46], [6.47, 1.21, 26.37], [4.28, 5.02, 26.35], [2.15, 1.25, 26.15], [0.02, 5.02, 26.36], [6.49, 0.98, 29.02], [4.06, 5.14, 29.0], [2.15, 1.23, 28.82], [0.24, 5.13, 29.01], [4.43, 2.57, 29.39], [-2.18, 6.07, 29.41], [-0.11, 2.56, 29.41], [5.09, 4.59, 41.23], [3.65, 3.76, 38.87], [5.09, 2.93, 36.52], [5.07, 4.61, 34.2], [3.61, 3.79, 31.86], [-2.12, 7.09, 41.23], [-3.56, 6.26, 38.87], [-2.12, 5.43, 36.52], [-2.16, 7.12, 34.17], [-3.61, 6.28, 31.87], [3.65, 2.09, 41.23], [2.21, 1.26, 38.87], [3.65, 0.43, 36.52], [3.61, 2.11, 34.17], [2.17, 1.28, 31.75], [-0.68, 4.59, 41.23], [-2.12, 3.76, 38.87], [-0.68, 2.93, 36.52], [-0.71, 4.61, 34.2], [-2.16, 3.78, 31.83], [0.77, 7.09, 41.23], [-0.67, 6.26, 38.87], [0.76, 5.43, 36.52], [0.74, 7.11, 34.18], [-0.71, 6.28, 31.87], [6.54, 2.09, 41.23], [5.1, 1.26, 38.87], [6.54, 0.43, 36.52], [6.5, 2.12, 34.21], [5.06, 1.28, 31.87], [2.21, 4.59, 41.23], [0.77, 3.76, 38.87], [2.21, 2.93, 36.52], [2.18, 4.62, 34.18], [0.73, 3.78, 31.88], [3.65, 7.09, 41.23], [2.21, 6.26, 38.87], [3.65, 5.43, 36.52], [3.61, 7.1, 34.18], [2.17, 6.28, 31.79], [0.77, 2.09, 41.23], [-0.67, 1.26, 38.87], [0.76, 0.43, 36.52], [0.74, 2.11, 34.18], [-0.72, 1.27, 31.89]], "largest_force_eV_per_A": 0.017}, "notes_on_the_results": {"known_limit": "Against measurements of liquid metals on crystals with a gap, this method's works of separation did worse than predicting no change. They are those of ideal, clean faces, and can be many times the measured ones, above all on diamond, SiC and nitrides. ", "warnings": ["Alone, the slab of CdSe carries a field, by which its bare levels were moved 0.18 eV.", "CdSe's bare levels, and so the dipole, are those of its partly filled plane, and may be far from a real surface's. So may the line-up, where the crystals hardly bond.", "The Fermi level has reached r²SCAN's own conduction band, whose carriers hold it back, so the barriers are less sure. The edges are read just behind the relaxed atoms."]}, "run_times": ["structure search with the learned potential PET-MAD and D3 (101 atoms): 135 s on 16 vCPUs (Intel Xeon).", "r²SCAN+rVV10 potentials and edges of a bulk crystal in our DFT code (4 atoms): 6 s on 16 vCPUs (AMD EPYC).", "HSE06 band edges of a bulk crystal in our DFT code (4 atoms): 26 s on 16 vCPUs (Intel Xeon).", "r²SCAN+rVV10 relaxation of a slab in our DFT code, 5 runs (45 to 101 atoms): 21 to 256 s each on 16 vCPUs (AMD EPYC).", "r²SCAN+rVV10 single point of a slab in our DFT code, 5 runs (45 to 101 atoms): 35 to 319 s each on 16 vCPUs (AMD EPYC, Intel Xeon)."]}